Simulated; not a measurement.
{"formula": "Ba2As2TeO9", "space_group": "P-1", "property": "infrared spectrum", "method": {"name": "r²SCAN, from the harmonic vibrations at Γ and the Born charges", "program": "dft", "known_error": "In our tests of r²SCAN on 200 measured infrared and Raman lines of 41 crystals, half of the frequencies were within 1.6% and nine in ten within 7%, soft ones worst, but no intensity was compared with a measurement."}, "notes": ["By symmetry, the optical modes are 42Ag, seen in Raman spectra alone; and 39Au, seen in infrared spectra alone.", "Only a few kinds of bond are examined in naming a mode's motion, so it may also stretch others.", "The lines are at their harmonic, transverse frequencies. Stability away from Γ wasn't calculated. Intensities are areas, averaged over directions and for a mole of the formula as it's written. A relative one has the largest as 100, and is null where symmetry forbids the line. Only the main shares of the kinetic energy are given.", "The values leave out spin–orbit coupling.", "The remaining notes are on the crystal's structure and ground state.", "The gap in r²SCAN is typically 20 to 30% too narrow, by our tests."], "values": {"infrared_active_lines": 39, "strongest_line_cm-1": 671, "its_intensity_km_per_mol": 1116, "total_intensity_km_per_mol": 8828, "highest_polar_longitudinal_frequency_cm-1": 917, "lines": [{"frequency_cm-1": 58, "symmetry": "Ag", "relative_intensity": null, "raman_active": true, "kinetic_energy": "Ba 68%, As 17%"}, {"frequency_cm-1": 59, "symmetry": "Au", "relative_intensity": 3, "raman_active": false, "kinetic_energy": "Ba 51%, O 30%"}, {"frequency_cm-1": 63, "symmetry": "Ag", "relative_intensity": null, "raman_active": true, "kinetic_energy": "Ba 61%, O 20%, As 17%"}, {"frequency_cm-1": 64, "symmetry": "Au", "relative_intensity": 2, "raman_active": false, "kinetic_energy": "Ba 36%, O 29%, Te 23%"}, {"frequency_cm-1": 71, "symmetry": "Ag", "relative_intensity": null, "raman_active": true, "kinetic_energy": "Ba 78%"}, {"frequency_cm-1": 79, "symmetry": "Ag", "relative_intensity": null, "raman_active": true, "kinetic_energy": "Ba 81%"}, {"frequency_cm-1": 79, "symmetry": "Au", "relative_intensity": 0, "raman_active": false, "kinetic_energy": "Ba 78%"}, {"frequency_cm-1": 84, "symmetry": "Au", "relative_intensity": 4, "raman_active": false, "kinetic_energy": "Ba 82%"}, {"frequency_cm-1": 84, "symmetry": "Ag", "relative_intensity": null, "raman_active": true, "kinetic_energy": "Ba 63%, O 26%"}, {"frequency_cm-1": 90, "symmetry": "Ag", "relative_intensity": null, "raman_active": true, "kinetic_energy": "Ba 54%, Te 21%"}, {"frequency_cm-1": 92, "symmetry": "Au", "relative_intensity": 6, "raman_active": false, "kinetic_energy": "Ba 49%, Te 32%, O 17%"}, {"frequency_cm-1": 97, "symmetry": "Ag", "relative_intensity": null, "raman_active": true, "kinetic_energy": "O 37%, Ba 30%, As 20%"}, {"frequency_cm-1": 101, "symmetry": "Au", "relative_intensity": 3, "raman_active": false, "kinetic_energy": "Ba 40%, Te 27%, O 27%"}, {"frequency_cm-1": 105, "symmetry": "Ag", "relative_intensity": null, "raman_active": true, "kinetic_energy": "Te 39%, O 38%"}, {"frequency_cm-1": 109, "symmetry": "Ag", "relative_intensity": null, "raman_active": true, "kinetic_energy": "Ba 33%, As 28%, O 26%"}, {"frequency_cm-1": 112, "symmetry": "Au", "relative_intensity": 13, "raman_active": false, "kinetic_energy": "O 41%, Ba 26%, As 18%"}, {"frequency_cm-1": 118, "symmetry": "Au", "relative_intensity": 0, "raman_active": false, "kinetic_energy": "O 54%, As 34%", "motion": "shifts AsO₄ groups"}, {"frequency_cm-1": 126, "symmetry": "Au", "relative_intensity": 14, "raman_active": false, "kinetic_energy": "O 48%, Ba 24%, As 22%"}, {"frequency_cm-1": 128, "symmetry": "Ag", "relative_intensity": null, "raman_active": true, "kinetic_energy": "O 50%, As 29%"}, {"frequency_cm-1": 129, "symmetry": "Au", "relative_intensity": 6, "raman_active": false, "kinetic_energy": "O 45%, As 28%, Ba 21%"}, {"frequency_cm-1": 133, "symmetry": "Ag", "relative_intensity": null, "raman_active": true, "kinetic_energy": "O 43%, As 34%, Ba 23%", "motion": "shifts AsO₄ groups"}, {"frequency_cm-1": 141, "symmetry": "Ag", "relative_intensity": null, "raman_active": true, "kinetic_energy": "O 52%, As 26%"}, {"frequency_cm-1": 148, "symmetry": "Ag", "relative_intensity": null, "raman_active": true, "kinetic_energy": "O 43%, Ba 25%, As 22%"}, {"frequency_cm-1": 148, "symmetry": "Au", "relative_intensity": 23, "raman_active": false, "kinetic_energy": "O 48%, Te 19%, As 16%"}, {"frequency_cm-1": 152, "symmetry": "Au", "relative_intensity": 7, "raman_active": false, "kinetic_energy": "O 52%, As 24%, Ba 22%"}, {"frequency_cm-1": 155, "symmetry": "Ag", "relative_intensity": null, "raman_active": true, "kinetic_energy": "O 62%, As 24%"}, {"frequency_cm-1": 167, "symmetry": "Ag", "relative_intensity": null, "raman_active": true, "kinetic_energy": "O 61%, As 19%, Ba 18%"}, {"frequency_cm-1": 169, "symmetry": "Au", "relative_intensity": 15, "raman_active": false, "kinetic_energy": "O 63%, As 24%"}, {"frequency_cm-1": 172, "symmetry": "Ag", "relative_intensity": null, "raman_active": true, "kinetic_energy": "O 81%", "motion": "turns AsO₄ groups"}, {"frequency_cm-1": 177, "symmetry": "Au", "relative_intensity": 10, "raman_active": false, "kinetic_energy": "O 66%, As 19%"}, {"frequency_cm-1": 187, "symmetry": "Au", "relative_intensity": 2, "raman_active": false, "kinetic_energy": "O 80%", "motion": "turns AsO₄ groups"}, {"frequency_cm-1": 191, "symmetry": "Ag", "relative_intensity": null, "raman_active": true, "kinetic_energy": "O 39%, Te 38%, As 19%"}, {"frequency_cm-1": 192, "symmetry": "Ag", "relative_intensity": null, "raman_active": true, "kinetic_energy": "O 82%", "motion": "turns AsO₄ groups"}, {"frequency_cm-1": 213, "symmetry": "Au", "relative_intensity": 3, "raman_active": false, "kinetic_energy": "O 85%", "motion": "turns AsO₄ groups"}, {"frequency_cm-1": 231, "symmetry": "Ag", "relative_intensity": null, "raman_active": true, "kinetic_energy": "O 74%, As 17%"}, {"frequency_cm-1": 234, "symmetry": "Ag", "relative_intensity": null, "raman_active": true, "kinetic_energy": "O 71%, Te 19%"}, {"frequency_cm-1": 236, "symmetry": "Au", "relative_intensity": 30, "raman_active": false, "kinetic_energy": "O 72%, Te 17%"}, {"frequency_cm-1": 248, "symmetry": "Au", "relative_intensity": 14, "raman_active": false, "kinetic_energy": "O 78%"}, {"frequency_cm-1": 255, "symmetry": "Ag", "relative_intensity": null, "raman_active": true, "kinetic_energy": "O 69%, Te 25%"}, {"frequency_cm-1": 262, "symmetry": "Ag", "relative_intensity": null, "raman_active": true, "kinetic_energy": "O 58%, Te 37%"}, {"frequency_cm-1": 287, "symmetry": "Au", "relative_intensity": 18, "raman_active": false, "kinetic_energy": "O 83%, As 15%", "motion": "bends AsO₄ groups"}, {"frequency_cm-1": 310, "symmetry": "Ag", "relative_intensity": null, "raman_active": true, "kinetic_energy": "O 96%", "motion": "bends AsO₄ groups"}, {"frequency_cm-1": 320, "symmetry": "Au", "relative_intensity": 33, "raman_active": false, "kinetic_energy": "O 87%", "motion": "bends AsO₄ groups"}, {"frequency_cm-1": 322, "symmetry": "Ag", "relative_intensity": null, "raman_active": true, "kinetic_energy": "O 93%", "motion": "bends AsO₄ groups"}, {"frequency_cm-1": 338, "symmetry": "Au", "relative_intensity": 10, "raman_active": false, "kinetic_energy": "O 93%", "motion": "bends AsO₄ groups"}, {"frequency_cm-1": 341, "symmetry": "Au", "relative_intensity": 6, "raman_active": false, "kinetic_energy": "O 88%", "motion": "bends AsO₄ groups"}, {"frequency_cm-1": 348, "symmetry": "Ag", "relative_intensity": null, "raman_active": true, "kinetic_energy": "O 83%", "motion": "bends AsO₄ groups"}, {"frequency_cm-1": 350, "symmetry": "Ag", "relative_intensity": null, "raman_active": true, "kinetic_energy": "O 83%", "motion": "bends AsO₄ groups"}, {"frequency_cm-1": 354, "symmetry": "Au", "relative_intensity": 62, "raman_active": false, "kinetic_energy": "O 69%, As 31%", "motion": "bends AsO₄ groups"}, {"frequency_cm-1": 360, "symmetry": "Au", "relative_intensity": 25, "raman_active": false, "kinetic_energy": "O 85%", "motion": "bends AsO₄ groups"}, {"frequency_cm-1": 373, "symmetry": "Au", "relative_intensity": 4, "raman_active": false, "kinetic_energy": "O 85%", "motion": "bends AsO₄ groups"}, {"frequency_cm-1": 378, "symmetry": "Ag", "relative_intensity": null, "raman_active": true, "kinetic_energy": "O 79%, As 19%", "motion": "bends AsO₄ groups"}, {"frequency_cm-1": 380, "symmetry": "Au", "relative_intensity": 17, "raman_active": false, "kinetic_energy": "O 75%, As 22%", "motion": "bends AsO₄ groups"}, {"frequency_cm-1": 396, "symmetry": "Ag", "relative_intensity": null, "raman_active": true, "kinetic_energy": "O 81%, As 18%", "motion": "bends AsO₄ groups"}, {"frequency_cm-1": 405, "symmetry": "Ag", "relative_intensity": null, "raman_active": true, "kinetic_energy": "O 76%, As 21%", "motion": "bends AsO₄ groups"}, {"frequency_cm-1": 406, "symmetry": "Ag", "relative_intensity": null, "raman_active": true, "kinetic_energy": "O 80%, As 18%", "motion": "bends AsO₄ groups"}, {"frequency_cm-1": 410, "symmetry": "Au", "relative_intensity": 4, "raman_active": false, "kinetic_energy": "O 80%, As 19%", "motion": "bends AsO₄ groups"}, {"frequency_cm-1": 433, "symmetry": "Au", "relative_intensity": 35, "raman_active": false, "kinetic_energy": "O 91%", "motion": "stretches Te–O"}, {"frequency_cm-1": 461, "symmetry": "Ag", "relative_intensity": null, "raman_active": true, "kinetic_energy": "O 87%", "motion": "stretches Te–O"}, {"frequency_cm-1": 476, "symmetry": "Au", "relative_intensity": 32, "raman_active": false, "kinetic_energy": "O 89%", "motion": "bends AsO₄ groups"}, {"frequency_cm-1": 483, "symmetry": "Ag", "relative_intensity": null, "raman_active": true, "kinetic_energy": "O 84%", "motion": "bends AsO₄ groups"}, {"frequency_cm-1": 494, "symmetry": "Au", "relative_intensity": 20, "raman_active": false, "kinetic_energy": "O 84%", "motion": "bends AsO₄ groups"}, {"frequency_cm-1": 520, "symmetry": "Ag", "relative_intensity": null, "raman_active": true, "kinetic_energy": "O 96%", "motion": "stretches Te–O"}, {"frequency_cm-1": 608, "symmetry": "Au", "relative_intensity": 51, "raman_active": false, "kinetic_energy": "O 86%", "motion": "stretches Te–O"}, {"frequency_cm-1": 646, "symmetry": "Ag", "relative_intensity": null, "raman_active": true, "kinetic_energy": "O 96%", "motion": "stretches Te–O"}, {"frequency_cm-1": 671, "symmetry": "Au", "relative_intensity": 100, "raman_active": false, "kinetic_energy": "O 86%", "motion": "stretches As–O antisymmetrically"}, {"frequency_cm-1": 689, "symmetry": "Ag", "relative_intensity": null, "raman_active": true, "kinetic_energy": "O 87%", "motion": "stretches As–O antisymmetrically"}, {"frequency_cm-1": 720, "symmetry": "Ag", "relative_intensity": null, "raman_active": true, "kinetic_energy": "O 87%", "motion": "stretches As–O antisymmetrically"}, {"frequency_cm-1": 756, "symmetry": "Au", "relative_intensity": 32, "raman_active": false, "kinetic_energy": "O 89%", "motion": "stretches As–O"}, {"frequency_cm-1": 787, "symmetry": "Au", "relative_intensity": 41, "raman_active": false, "kinetic_energy": "O 87%", "motion": "stretches As–O antisymmetrically"}, {"frequency_cm-1": 801, "symmetry": "Ag", "relative_intensity": null, "raman_active": true, "kinetic_energy": "O 92%", "motion": "stretches As–O"}, {"frequency_cm-1": 811, "symmetry": "Ag", "relative_intensity": null, "raman_active": true, "kinetic_energy": "O 86%", "motion": "stretches As–O"}, {"frequency_cm-1": 813, "symmetry": "Au", "relative_intensity": 19, "raman_active": false, "kinetic_energy": "O 88%", "motion": "stretches As–O"}, {"frequency_cm-1": 836, "symmetry": "Ag", "relative_intensity": null, "raman_active": true, "kinetic_energy": "O 86%", "motion": "stretches As–O"}, {"frequency_cm-1": 843, "symmetry": "Au", "relative_intensity": 34, "raman_active": false, "kinetic_energy": "O 86%", "motion": "stretches As–O"}, {"frequency_cm-1": 848, "symmetry": "Au", "relative_intensity": 25, "raman_active": false, "kinetic_energy": "O 86%", "motion": "stretches As–O"}, {"frequency_cm-1": 853, "symmetry": "Ag", "relative_intensity": null, "raman_active": true, "kinetic_energy": "O 81%, As 19%", "motion": "stretches As–O antisymmetrically"}, {"frequency_cm-1": 856, "symmetry": "Au", "relative_intensity": 36, "raman_active": false, "kinetic_energy": "O 83%, As 16%", "motion": "stretches As–O antisymmetrically"}, {"frequency_cm-1": 864, "symmetry": "Ag", "relative_intensity": null, "raman_active": true, "kinetic_energy": "O 87%", "motion": "stretches As–O"}, {"frequency_cm-1": 891, "symmetry": "Au", "relative_intensity": 32, "raman_active": false, "kinetic_energy": "O 80%, As 20%", "motion": "stretches As–O antisymmetrically"}, {"frequency_cm-1": 915, "symmetry": "Ag", "relative_intensity": null, "raman_active": true, "kinetic_energy": "O 80%, As 20%", "motion": "stretches As–O antisymmetrically"}]}, "structure": {"cell": {"a": 7.175, "b": 7.499, "c": 9.146, "alpha": 77.16, "beta": 80.8, "gamma": 76.57}, "sites": [["Ba", "2i", 0.1126, 0.3818, 0.2388], ["Ba", "2i", 0.3691, 0.8032, 0.4171], ["As", "2i", 0.1393, 0.1203, 0.6448], ["As", "2i", 0.3736, 0.5158, 0.8154], ["Te", "2i", 0.357, 0.8912, 0.9547], ["O", "2i", 0.0499, 0.7028, 0.3456], ["O", "2i", 0.0728, 0.9142, 0.6722], ["O", "2i", 0.1817, 0.5233, 0.9424], ["O", "2i", 0.288, 0.1535, 0.4826], ["O", "2i", 0.2938, 0.1111, 0.779], ["O", "2i", 0.3319, 0.5139, 0.6416], ["O", "2i", 0.3809, 0.074, 0.0937], ["O", "2i", 0.4361, 0.6647, 0.1415], ["O", "2i", 0.4723, 0.7099, 0.8057]], "relaxed_in": "r²SCAN", "starting_structure": "a guess, made by putting other elements into another crystal's structure, and relaxing or resizing it with learned potentials"}, "ground_state": {"method": "r²SCAN", "program": "dft", "energy_above_hull_meV_per_atom": 0, "magnetic_order": "none"}, "notes_on_the_results": {"notes": ["The Born charges, as means over directions and each element's atoms, are 2.77 for Ba, 3.50 for As, 4.31 for Te and −1.87 for O. A line's dipole needn't follow from the mean Born charges, since their principal values run from 2.66 to 4.55 for As, from 2.01 to 5.75 for Te and from −3.90 to −0.86 for O."]}, "run_times": {"this_property": ["r²SCAN DFPT Γ-point phonons, permittivity and Born charges with their ground state (28 atoms, 24 k-points, further k-points of its own for the field's response): 4.7 min on 16 vCPUs (Intel Xeon)."]}}